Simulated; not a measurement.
{"formula": "Fr2LiPmI6", "space_group": "Fm-3m", "property": "effective masses", "method": {"name": "r²SCAN+rVV10 without spin–orbit coupling or phonons, as the bare bands' conductivity masses, averaged over each edge's carriers at 300 K", "program": "Our DFT code and BoltzTraP2 26.3.1", "known_error": "We have no test with 4f electrons in the core, and in our tests against HSE06 with spin–orbit coupling, r²SCAN's mean masses were 8% off for the electrons of 12 semiconductors and 13% off for the holes of nine, which were mostly too light."}, "notes": ["The distance to the next band is the least at one k-point, among the states within 0.1 eV of the edge.", "Spin–orbit coupling on its heavy atoms can change the masses markedly.", "Real 4f levels, which are left out, can lie within the gap, and then take the place of a band edge.", "Spin–orbit coupling splits a degenerate valence top, and in our tests on nine cubic crystals made the holes' density-of-states mass 1.8 times lighter.", "The remaining notes are on the crystal's structure and ground state.", "Nearly all the compounds of Fr from which the hull is built are copies of like elements' compounds, so a missing competing phase is likelier than usual.", "Pm is calculated as trivalent, with its 4f electrons held in the core, so their moment and levels are left out. Its PAW file is pslibrary's, regenerated with an added f projector that was set by agreement with VASP.", "The gap in r²SCAN+rVV10 is usually too narrow, but the 4f levels that are left out, above all Pr's and Tb's, can really lie inside a wide gap, and make the real one narrower still.", "With spin–orbit coupling a gap in r²SCAN+rVV10 is usually too narrow, so it needn't be nearer the real one than the gap without.", "The ground state's values with spin–orbit coupling are our DFT code's without it, plus the changes that VASP finds in r²SCAN, since our DFT code can't add it with our PAW files that hold 4f electrons in the core."], "caution": "The crystal's structure or ground state is in some doubt; see the notes after the results.", "structure": {"cell": {"a": 12.009}, "sites": [["Fr", "8c", 0.25, 0.25, 0.25], ["Li", "4a", 0, 0, 0], ["Pm", "4b", 0.5, 0.5, 0.5], ["I", "24e", 0.2448, 0, 0]], "relaxed_in": "r²SCAN+rVV10", "starting_structure": "a guess, made by putting other elements into another crystal's structure, with its cell estimated from like compounds, by learned potentials and a fit to DFT's volumes"}, "values": {"electron_mass_mₑ": 1.2, "electron_density_of_states_mass_mₑ": 3.5, "effective_density_of_conduction_states_at_300_K_per_cm3": 1.6e+20, "conduction_bottom_at": "Γ", "distance_to_the_next_conduction_band_eV": 0.0, "hole_mass_mₑ": 1.2, "hole_density_of_states_mass_mₑ": 5.1, "effective_density_of_valence_states_at_300_K_per_cm3": 2.9e+20, "valence_top_at": "Γ", "distance_to_the_next_valence_band_eV": 0.0}, "ground_state": {"method": "r²SCAN+rVV10", "program": "our DFT code", "energy_above_hull_meV_per_atom": 0, "magnetic_order_without_4f_moments": "none"}, "notes_on_the_results": {"notes": ["Three bands meet at the conduction bottom, to within 5 meV.", "Three bands meet at the valence top, to within 5 meV.", "The remaining notes are on the crystal's structure and ground state.", "The ground state's band edges weren't searched for again with spin–orbit coupling, so its gap with that may be too wide."]}, "run_times": {"this_property": ["Our DFT code, r²SCAN+rVV10 single point with band energies (10 atoms, 3×3×3 k-mesh, bands at 10 k-points): 47 s on 4 vCPUs (Intel Xeon).", "Our DFT code, r²SCAN+rVV10 single point with band energies, 5 runs (10 atoms, 3×3×3 k-mesh): from 17 s (bands at 57 k-points) to 74 s (bands at 320 k-points) on 16 vCPUs (Intel Xeon), summing to 3.6 min.", "BoltzTraP2, band interpolation and Boltzmann transport (10 atoms, 9 bands, 263 irreducible k-points): 9 s on 4 vCPUs (Intel Xeon).", "Together these used 62 vCPU-minutes."]}}